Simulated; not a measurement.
{"formula": "CsRh2F7", "space_group": "C2/c", "property": "Bader charges", "method": {"name": "r²SCAN, with Bader's analysis of the density", "program": "our DFT code", "known_error": "In our tests on over 100 crystals, our DFT code's and VASP's mean charges of an element differed by 0.01 e in the median, and by about 0.3 e at most, in perchlorates, where our DFT code's match a calculation with all the electrons."}, "notes": ["Sites are numbered by element in the order of the structure's list, and are given only where an element's atoms differ by 0.05 e or more.", "A Bader charge is not an oxidation state: in a salt it's usually smaller, and in an alloy it also counts how the atoms share the space.", "Our own script averages the atoms' charges, and gives any maximum of the density on a bond between two like atoms of a non-metal or metalloid to those atoms.", "The remaining notes are on the crystal's structure and ground state.", "In our tests on compounds of Rh, Ir, Pd, Pt or Au with oxygen or a halogen, the gap in r²SCAN was typically 30 to 50% narrower than HSE06's, which may itself be too wide."], "values": {"mean_charges_e": {"Cs": 0.95, "Rh": 1.68, "F": -0.62}, "charges_of_unlike_sites_e": {"F1": -0.66, "F2": -0.6, "F3": -0.63, "F4": -0.6}, "mean_basin_volumes_Å3": {"Cs": 31.0, "Rh": 12.2, "F": 13.2}}, "structure": {"cell": {"a": 11.643, "b": 10.316, "c": 5.504, "beta": 116.75}, "sites": [["Cs", "4e", 0, 0.1753, 0.25], ["Rh", "8f", 0.1826, 0.3819, 0.8886], ["F", "4e", 0, 0.694, 0.25], ["F", "8f", 0.1217, 0.4658, 0.5227], ["F", "8f", 0.1475, 0.0522, 0.9831], ["F", "8f", 0.2494, 0.2251, 0.7695]], "relaxed_in": "r²SCAN", "starting_structure": "a guess, made by putting other elements into another crystal's structure, and relaxing or resizing it with learned potentials"}, "ground_state": {"method": "r²SCAN", "program": "our DFT code", "energy_above_hull_meV_per_atom": 12, "magnetic_order": "none"}, "run_times": {"this_property": ["Our DFT code, r²SCAN single point with Bader charges (20 atoms, 144 k-points): 16 s on 16 vCPUs (Intel Xeon)."]}}